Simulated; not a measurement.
{"material": "P4/nmm HfSiS(001) on P4₂/mnm NiF₂(100)", "family": "metals on semiconductors and insulators", "design": {"substrate": "NiF2", "film": "HfSiS", "fit": 1}, "method": "One abrupt interface between two stoichiometric slabs in vacuum, at 0 K, with the film strained to the substrate. Indices are on the axes of each space group's standard setting. Each crystal was relaxed beforehand in r²SCAN+rVV10 in VASP. The learned potential PET-MAD ranked its faces and endings, and with D3 chose the arrangement, and but for magnetic metals and some other magnets set the film's thinning and inner displacements and each slab's far face, which DFT holds as they are. r²SCAN+rVV10 in our DFT code (PAW, 480 eV, dipole correction) relaxed up to 6 Å on each side of the interface, and the same atoms of each slab alone, for up to three pairs of endings. The values are those of the pair with the highest work of separation less the cost of its two cuts, which is the potential's less what the bare slabs gain in DFT. Band edges are those of the unstrained bulk crystals in HSE06, plus any spin–orbit shift from r²SCAN in VASP, lined up by the atoms' potentials in each slab's middle, and followed to the interface along any field there.", "check_against_measurements": {"summary": "The barriers were compared with published measurements on 249 pairs, whatever face was measured and with a pair's two barriers related by its measured gap, and were 0.45 eV off for electrons and 0.53 for holes (root mean square), with the largest misses on wide gaps. Their differences between two substrates under one metal beat predicting none, though for electrons only narrowly without the gaps of over 5 eV, but those between two metals on one substrate didn't: they were 0.44 eV off against 0.38, though 70% of those measured at 0.2 eV or more had the right sign. The works were compared with those of 62 pairs, mostly from liquid drops on ceramics or glass and then raised by 28% (the median by which the solid metals' calculated surface energies exceed their liquids' measured surface tensions), and were 0.76 J/m² too high on average, most of all on nitrides, SiC and diamond, and their differences were worse than predicting none (1.04 against 0.54 J/m²). The dipole is unchecked. Where two metals' barriers were calculated to differ by 0.65 eV or more, the measured difference was typically a third of that, so a ranking of metals is the calculation's, and may not hold in real contacts. The 25 electron barriers that were calculated at 0.6 eV or less, with 1.5 eV or more for holes, were 0.5 eV too low on average. About a fifth of the library was added after this comparison: most of its magnets, ordered alloys and semimetals, every crystal of over 24 atoms, and those with Pr, Nd or a noble gas. Eleven electron barriers with those metals, seven of them Cr's, were then 0.77 eV off, or 0.43 without Cr on BN, which was 2.2 eV too low. Three more were stopped unfinished.", "properties": {"electron barrier": {"bar": "missed, with an error in a change of substrate of 0.63 eV, against a bar of 0.40 and 1.31 for predicting no change", "least_change_taken_as_resolved": "0.65 eV"}, "hole barrier": {"bar": "missed, with an error in a change of substrate of 0.80 eV, against a bar of 0.40 and 1.71 for predicting no change", "least_change_taken_as_resolved": "0.8 eV"}}, "failed": {"a barrier's change between two metals on one substrate": "an error of 0.44 eV, against a bar of 0.40 and 0.38 for predicting no change", "work of separation": "an error in a change of 1.04 J/m², against a bar of 0.45 and 0.54 for predicting no change"}}, "known_limit": "Against measurements of liquid metals on crystals with a gap, this method's works of separation did worse than predicting no change. They are those of ideal, clean faces, and can be many times the measured ones, above all on diamond, SiC and nitrides.", "warnings": ["HSE06 can miss a magnet's gap by over 1 eV. It makes those of iron(III)'s and chromium(III)'s oxides too wide, and those of manganese(II)'s compounds too narrow.", "Nothing tests how far the two crystals would react in time, or whether this interface could be grown. Other faces, endings or oxygen contents can give very different values."], "caution": "Some of these results are doubtful; see the notes after them.", "substrate": {"formula": "NiF2", "space_group": "P4_2/mnm", "lattice_lengths_A": [4.618, 4.618, 3.058], "face": "(100)", "cells_in_the_ending": 1, "outer_planes_before_relaxing": "F, Ni at 0.9 Å, F at 1.8 Å, F at 2.3 Å", "on_the_relaxed_bare_face": "each element's outermost atom lies at a depth of 0.0 Å for F and 1.0 Å for Ni", "space_group_note": "The group is that without the spins. The cell was relaxed in a magnetic order of lower symmetry.", "hse06_gap_eV": 5.99, "r2scan_rvv10_gap_without_spin_orbit_coupling_eV": 3.04, "spin_orbit_coupling_included": false, "bare_ionisation_energy_eV": 9.46, "bare_electron_affinity_eV": 3.47}, "film": {"formula": "HfSiS", "space_group": "P4/nmm", "lattice_lengths_A": [3.515, 3.515, 7.999], "face": "(001)", "cells_in_the_ending": 1, "outer_planes_before_relaxing": "S, Hf at 0.9 Å", "on_the_relaxed_bare_face": "each element's outermost atom lies at a depth of 0.0 Å for S, 1.0 Å for Hf and 3.2 Å for Si", "note": "The lattice lengths are the unstrained crystal's, and the bare levels the strained film's.", "bare_work_function_eV": 4.69}, "fit": "6 cells of HfSiS(001) on 5 of NiF₂(100), with [120] along [012], in 70.6 Å² and 192 atoms; the film is strained by −2.1% and −2.7% in the plane and +2.6% along its normal", "values": {"electron_barrier_eV": 1.73, "hole_barrier_eV": 4.26, "work_of_separation_J_per_m2": 0.25, "shortest_distance_across_A": 2.89, "interface_dipole_eV": -0.51}, "standard_errors": {}, "definitions": {"electron_barrier_eV": "The substrate's conduction edge less the Fermi level.", "hole_barrier_eV": "The Fermi level less the substrate's valence edge.", "work_of_separation_J_per_m2": "The energy to part the interface into two relaxed slabs, with the film still strained.", "shortest_distance_across_A": "The shortest distance between an atom of the substrate and one of the film.", "interface_dipole_eV": "How far joining raises the film's levels against the substrate's, from where a common vacuum level puts them."}, "search": ["the learned potential PET-MAD, with D3's dispersion, relaxed 32 placings, and has a work of separation of 0.25 J/m² for this one", "NiF₂ ends, before relaxing and in one cell of its face, in F, Ni at 0.9 Å, F at 1.8 Å, F at 2.3 Å", "HfSiS ends, before relaxing and in one cell of its face, in S, Hf at 0.9 Å", "the potential has no spin, and was given Mg in place of Ni"], "other_endings": [], "bonding": "shortest distance across 2.89 Å (S–F, the film's atom first); contacts within 1.17 times their covalent radii and 0.7 Å of both atoms' shortest: none", "magnetism": ["bulk NiF₂ is antiferromagnetic, with 1.7 µB on Ni, which came lowest from 7 collinear starts in VASP's r²SCAN before it was relaxed, by 14 meV for each magnetic atom; longer and non-collinear orders weren't tried, and the real crystal's may differ", "in our DFT code's spheres, which differ from VASP's, its magnetic atoms nearest the interface have 1.6 to 1.7 µB on Ni, against 1.7 µB on Ni at the bare face; inside the slab they have 1.7 µB on Ni", "NiF₂'s cells are counted as magnetic ones, and its slab's moments needn't cancel", "with spins started as in the bulk, the joined cell has −0.1 µB, and its parts 0.0"], "moments_of_the_structures_atoms_bohr_magnetons": [-0.09, -1.67, -0.02, 0.02, 1.69, 0.04, -0.04, -1.7, -0.04, 0.04, 1.7, 0.04, -0.04, -1.7, -0.04, 0.04, 1.7, 0.04, -0.04, -1.7, -0.03, 0.02, 1.66, 0.08, -0.09, -1.67, -0.02, 0.02, 1.69, 0.04, -0.04, -1.7, -0.04, 0.04, 1.7, 0.04, -0.04, -1.7, -0.04, 0.04, 1.7, 0.04, -0.04, -1.7, -0.02, 0.02, 1.65, 0.09, -0.09, -1.67, -0.02, 0.02, 1.69, 0.04, -0.04, -1.7, -0.04, 0.04, 1.7, 0.04, -0.04, -1.7, -0.04, 0.04, 1.7, 0.04, -0.04, -1.7, -0.03, 0.02, 1.66, 0.09, -0.09, -1.67, -0.02, 0.02, 1.69, 0.04, -0.04, -1.7, -0.04, 0.04, 1.7, 0.04, -0.04, -1.7, -0.03, 0.04, 1.7, 0.04, -0.04, -1.69, -0.02, 0.02, 1.66, 0.09, -0.09, -1.67, -0.02, 0.02, 1.69, 0.04, -0.04, -1.7, -0.04, 0.04, 1.7, 0.04, -0.04, -1.7, -0.03, 0.04, 1.7, 0.04, -0.04, -1.7, -0.03, 0.02, 1.66, 0.08, 0.0, 0.0, 0.0, 0.0, -0.0, 0.0, 0.0, 0.0, 0.0, -0.0, -0.0, 0.0, 0.0, 0.0, 0.0, 0.0, -0.0, 0.0, 0.0, 0.0, 0.0, 0.0, -0.0, 0.0, 0.0, 0.0, 0.0, 0.0, -0.0, 0.0, 0.0, 0.0, 0.0, 0.0, -0.0, 0.0, 0.0, 0.0, 0.0, 0.0, -0.0, 0.0, 0.0, 0.0, 0.0, -0.0, -0.0, 0.0, 0.0, 0.0, 0.0, 0.0, -0.0, 0.0, 0.0, 0.0, 0.0, -0.0, -0.0, 0.0, 0.0, 0.0, 0.0, 0.0, -0.0, 0.0, 0.0, 0.0, 0.0, -0.0, -0.0, 0.0], "structure": {"cell_A": [[-6.116, 4.618, 0.0], [-3.058, -9.237, 0.0], [0.0, 0.0, 50.4]], "symbols": "F Ni F F Ni F F Ni F F Ni F F Ni F F Ni F F Ni F F Ni F F Ni F F Ni F F Ni F F Ni F F Ni F F Ni F F Ni F F Ni F F Ni F F Ni F F Ni F F Ni F F Ni F F Ni F F Ni F F Ni F F Ni F F Ni F F Ni F F Ni F F Ni F F Ni F F Ni F F Ni F F Ni F F Ni F F Ni F F Ni F F Ni F F Ni F F Ni F F Ni F S Hf Si Si Hf S S Hf Si Si Hf S S Hf Si Si Hf S S Hf Si Si Hf S S Hf Si Si Hf S S Hf Si Si Hf S S Hf Si Si Hf S S Hf Si Si Hf S S Hf Si Si Hf S S Hf Si Si Hf S S Hf Si Si Hf S S Hf Si Si Hf S", "substrate_atoms": 120, "positions_from_the_learned_potential_A": [[-6.12, -2.96, 7.6], [-4.59, -2.37, 8.57], [-6.12, -1.3, 9.42], [-4.59, -3.67, 10.01], [-6.12, 0.0, 10.89], [-4.59, -0.92, 11.78], [-6.12, -3.22, 12.29], [-4.59, -2.31, 13.18], [-6.12, -1.4, 14.09], [-4.59, -3.71, 14.58], [-6.12, -0.0, 15.49], [-4.59, -0.91, 16.4], [-6.12, -3.22, 16.89], [-4.59, -2.31, 17.8], [-6.12, -1.4, 18.71], [-4.59, -3.71, 19.2], [-6.12, -0.0, 20.11], [-4.59, -0.91, 21.03], [-6.11, -3.24, 21.54], [-4.58, -2.3, 22.41], [-6.12, -1.37, 23.31], [-4.59, -3.61, 23.9], [-6.12, -4.71, 24.68], [-4.56, -0.67, 25.7], [-6.12, 1.66, 7.6], [-4.59, 2.25, 8.57], [-6.12, 3.32, 9.42], [-4.59, 0.94, 10.01], [-3.06, -9.24, 10.89], [-7.65, -5.54, 11.78], [-6.12, 1.39, 12.29], [-4.59, 2.31, 13.18], [-6.12, 3.22, 14.09], [-4.59, 0.91, 14.58], [-6.12, 4.62, 15.49], [-7.64, -5.53, 16.4], [-6.12, 1.4, 16.89], [-4.59, 2.31, 17.8], [-6.12, 3.22, 18.71], [-4.59, 0.91, 19.2], [-6.12, 4.62, 20.11], [-7.65, -5.53, 21.01], [-6.12, 1.37, 21.53], [-4.59, 2.31, 22.39], [-6.13, 3.25, 23.26], [-4.59, 1.02, 23.88], [-6.11, -0.05, 24.74], [-7.66, -5.44, 25.53], [-3.06, -2.96, 7.6], [-1.53, -2.37, 8.57], [-3.06, -1.3, 9.42], [-1.53, -3.67, 10.01], [-3.06, 0.0, 10.89], [-1.53, -0.92, 11.78], [-3.06, -3.22, 12.29], [-1.53, -2.31, 13.18], [-3.06, -1.4, 14.09], [-1.53, -3.71, 14.58], [-3.06, -0.0, 15.49], [-1.53, -0.91, 16.4], [-3.06, -3.22, 16.89], [-1.53, -2.31, 17.8], [-3.06, -1.4, 18.71], [-1.53, -3.71, 19.2], [-3.06, -0.0, 20.11], [-1.53, -0.92, 21.01], [-3.06, -3.24, 21.53], [-1.54, -2.31, 22.39], [-3.05, -1.37, 23.32], [-1.53, -3.61, 23.88], [-3.07, -4.68, 24.72], [-1.5, -0.5, 25.74], [-3.06, 1.66, 7.6], [-4.59, -6.99, 8.57], [-6.12, -5.92, 9.42], [-1.53, 0.94, 10.01], [-6.12, -4.62, 10.89], [-4.59, -5.54, 11.78], [-3.06, 1.39, 12.29], [-4.59, -6.93, 13.18], [-6.12, -6.02, 14.09], [-1.53, 0.91, 14.58], [-6.12, -4.62, 15.49], [-4.59, -5.53, 16.4], [-3.06, 1.4, 16.89], [-4.59, -6.93, 17.8], [-6.12, -6.02, 18.71], [-1.53, 0.91, 19.2], [-6.12, -4.62, 20.11], [-4.58, -5.53, 21.0], [-3.06, 1.38, 21.51], [-4.58, -6.93, 22.36], [-6.1, -5.98, 23.23], [-1.53, 1.01, 23.82], [-3.05, -0.01, 24.72], [-4.61, -5.33, 25.68], [-3.06, -7.58, 7.6], [-7.65, -2.37, 8.57], [-3.06, -5.92, 9.42], [-7.65, -3.67, 10.01], [-3.06, -4.62, 10.89], [-7.65, -0.92, 11.78], [-3.06, -7.84, 12.29], [-7.64, -2.31, 13.18], [-3.06, -6.02, 14.09], [-7.64, -3.71, 14.58], [-3.06, -4.62, 15.49], [-7.64, -0.91, 16.4], [-3.06, -7.84, 16.89], [-7.64, -2.31, 17.8], [-3.06, -6.02, 18.71], [-7.64, -3.71, 19.2], [-3.06, -4.62, 20.11], [-7.64, -0.91, 21.02], [-3.04, -7.86, 21.52], [-7.64, -2.3, 22.4], [-3.06, -5.99, 23.29], [-7.63, -3.58, 23.91], [-6.11, 4.58, 24.66], [-7.66, -0.62, 25.73], [-2.29, -4.25, 42.8], [-1.52, -1.94, 41.79], [-6.87, 1.14, 39.67], [-3.05, -2.71, 39.66], [-2.28, -4.25, 37.53], [-1.52, -1.94, 36.59], [-2.28, -4.25, 34.58], [-1.52, -1.94, 33.64], [-6.87, 1.14, 31.5], [-3.05, -2.71, 31.5], [-2.28, -4.25, 29.37], [-1.51, -1.96, 28.37], [-0.76, 0.37, 42.8], [-3.05, -6.56, 41.79], [-8.4, -3.48, 39.67], [-4.58, -7.33, 39.66], [-0.75, 0.37, 37.53], [-3.05, -6.56, 36.59], [-0.75, 0.37, 34.58], [-3.04, -6.56, 33.64], [-8.4, -3.48, 31.5], [-4.58, -7.33, 31.5], [-0.76, 0.37, 29.36], [-3.04, -6.57, 28.35], [-5.34, -5.79, 42.8], [-4.58, -3.48, 41.79], [-3.81, -5.02, 39.67], [-6.11, -4.25, 39.66], [-5.34, -5.79, 37.53], [-4.57, -3.48, 36.59], [-5.34, -5.79, 34.58], [-4.57, -3.48, 33.64], [-3.81, -5.02, 31.5], [-6.1, -4.25, 31.5], [-5.33, -5.79, 29.36], [-4.58, -3.47, 28.34], [-6.87, -2.71, 42.8], [-6.11, -0.4, 41.79], [-5.34, -1.94, 39.67], [-7.64, -1.17, 39.66], [-6.87, -2.71, 37.53], [-6.1, -0.4, 36.59], [-6.87, -2.71, 34.58], [-6.1, -0.4, 33.64], [-5.34, -1.94, 31.5], [-7.63, -1.17, 31.5], [-6.87, -2.7, 29.37], [-6.1, -0.39, 28.38], [-3.82, -1.17, 42.8], [-3.05, 1.14, 41.79], [-2.28, -0.4, 39.67], [-4.58, 0.37, 39.66], [-3.81, -1.17, 37.53], [-3.05, 1.14, 36.59], [-3.81, -1.17, 34.58], [-3.04, 1.14, 33.64], [-2.28, -0.4, 31.5], [-4.57, 0.37, 31.5], [-3.81, -1.17, 29.36], [-3.05, 1.15, 28.33], [-5.34, 1.91, 42.8], [-7.64, -5.02, 41.79], [-3.81, 2.68, 39.67], [-6.11, 3.44, 39.66], [-5.34, 1.91, 37.53], [-7.63, -5.02, 36.59], [-5.34, 1.91, 34.58], [-7.63, -5.02, 33.64], [-3.81, 2.68, 31.5], [-6.11, 3.45, 31.5], [-5.34, 1.91, 29.37], [-7.63, -5.01, 28.4]], "relaxed_positions_A": [[-6.12, -2.96, 7.6], [-4.59, -2.37, 8.57], [-6.12, -1.3, 9.42], [-4.59, -3.67, 10.01], [-6.12, 0.0, 10.89], [-4.59, -0.92, 11.78], [-6.12, -3.22, 12.29], [-4.59, -2.31, 13.18], [-6.12, -1.4, 14.09], [-4.59, -3.71, 14.58], [-6.12, 0.0, 15.49], [-4.59, -0.91, 16.4], [-6.12, -3.22, 16.89], [-4.59, -2.31, 17.8], [-6.12, -1.4, 18.71], [-4.59, -3.71, 19.2], [-6.12, 0.0, 20.11], [-4.59, -0.92, 21.01], [-6.11, -3.24, 21.54], [-4.59, -2.29, 22.45], [-6.12, -1.35, 23.32], [-4.59, -3.61, 23.93], [-6.11, -4.66, 24.72], [-4.56, -0.74, 25.7], [-6.12, 1.66, 7.6], [-4.59, 2.25, 8.57], [-6.12, 3.32, 9.42], [-4.59, 0.94, 10.01], [-3.06, -9.24, 10.89], [-7.65, -5.54, 11.78], [-6.12, 1.39, 12.29], [-4.59, 2.31, 13.18], [-6.12, 3.22, 14.09], [-4.59, 0.91, 14.58], [-6.12, 4.62, 15.49], [-7.64, -5.53, 16.4], [-6.12, 1.4, 16.89], [-4.59, 2.31, 17.8], [-6.12, 3.22, 18.71], [-4.59, 0.91, 19.2], [-6.12, 4.62, 20.11], [-7.64, -5.55, 21.0], [-6.13, 1.37, 21.55], [-4.59, 2.31, 22.43], [-6.13, 3.28, 23.27], [-4.59, 1.0, 23.91], [-6.11, -0.01, 24.79], [-7.66, -5.5, 25.52], [-3.06, -2.96, 7.6], [-1.53, -2.37, 8.57], [-3.06, -1.3, 9.42], [-1.53, -3.67, 10.01], [-3.06, 0.0, 10.89], [-1.53, -0.92, 11.78], [-3.06, -3.22, 12.29], [-1.53, -2.31, 13.18], [-3.06, -1.4, 14.09], [-1.53, -3.71, 14.58], [-3.06, 0.0, 15.49], [-1.53, -0.91, 16.4], [-3.06, -3.22, 16.89], [-1.53, -2.31, 17.8], [-3.06, -1.4, 18.71], [-1.53, -3.71, 19.2], [-3.06, 0.0, 20.11], [-1.53, -0.93, 21.0], [-3.07, -3.24, 21.55], [-1.54, -2.3, 22.44], [-3.05, -1.34, 23.33], [-1.53, -3.62, 23.92], [-3.07, -4.64, 24.76], [-1.5, -0.62, 25.72], [-3.06, 1.66, 7.6], [-4.59, -6.99, 8.57], [-6.12, -5.92, 9.42], [-1.53, 0.94, 10.01], [-6.12, -4.62, 10.89], [-4.59, -5.54, 11.78], [-3.06, 1.39, 12.29], [-4.59, -6.93, 13.18], [-6.12, -6.02, 14.09], [-1.53, 0.91, 14.58], [-6.12, -4.62, 15.49], [-4.59, -5.53, 16.4], [-3.06, 1.4, 16.89], [-4.59, -6.93, 17.8], [-6.12, -6.02, 18.71], [-1.53, 0.91, 19.2], [-6.12, -4.62, 20.11], [-4.58, -5.55, 20.99], [-3.06, 1.39, 21.52], [-4.58, -6.91, 22.41], [-6.11, -5.96, 23.25], [-1.53, 1.02, 23.88], [-3.05, 0.03, 24.77], [-4.61, -5.42, 25.65], [-3.06, -7.58, 7.6], [-7.65, -2.37, 8.57], [-3.06, -5.92, 9.42], [-7.65, -3.67, 10.01], [-3.06, -4.62, 10.89], [-7.65, -0.92, 11.78], [-3.06, -7.84, 12.29], [-7.64, -2.31, 13.18], [-3.06, -6.02, 14.09], [-7.64, -3.71, 14.58], [-3.06, -4.62, 15.49], [-7.64, -0.91, 16.4], [-3.06, -7.84, 16.89], [-7.64, -2.31, 17.8], [-3.06, -6.02, 18.71], [-7.64, -3.71, 19.2], [-3.06, -4.62, 20.11], [-7.64, -0.92, 21.0], [-3.05, -7.85, 21.53], [-7.64, -2.29, 22.43], [-3.05, -5.96, 23.29], [-7.63, -3.61, 23.9], [-6.11, 4.62, 24.7], [-7.66, -0.73, 25.71], [-2.29, -4.25, 42.84], [-1.52, -1.94, 41.82], [-6.87, 1.14, 39.7], [-3.05, -2.71, 39.7], [-2.28, -4.25, 37.56], [-1.52, -1.94, 36.62], [-2.28, -4.25, 34.61], [-1.52, -1.94, 33.67], [-6.87, 1.14, 31.52], [-3.05, -2.71, 31.5], [-2.28, -4.25, 29.36], [-1.51, -1.96, 28.35], [-0.76, 0.37, 42.84], [-3.05, -6.56, 41.82], [-8.4, -3.48, 39.7], [-4.58, -7.33, 39.7], [-0.75, 0.37, 37.56], [-3.05, -6.56, 36.62], [-0.75, 0.37, 34.61], [-3.05, -6.56, 33.67], [-8.4, -3.48, 31.51], [-4.58, -7.33, 31.5], [-0.75, 0.37, 29.36], [-3.04, -6.57, 28.32], [-5.35, -5.79, 42.84], [-4.58, -3.48, 41.82], [-3.81, -5.02, 39.7], [-6.11, -4.25, 39.7], [-5.34, -5.79, 37.56], [-4.58, -3.48, 36.62], [-5.34, -5.79, 34.61], [-4.57, -3.48, 33.67], [-3.81, -5.02, 31.51], [-6.1, -4.25, 31.5], [-5.34, -5.79, 29.35], [-4.58, -3.47, 28.3], [-6.87, -2.71, 42.84], [-6.11, -0.4, 41.82], [-5.34, -1.94, 39.7], [-7.64, -1.17, 39.7], [-6.87, -2.71, 37.56], [-6.1, -0.4, 36.62], [-6.87, -2.71, 34.61], [-6.1, -0.4, 33.67], [-5.34, -1.94, 31.51], [-7.63, -1.17, 31.51], [-6.87, -2.7, 29.37], [-6.11, -0.39, 28.35], [-3.82, -1.17, 42.84], [-3.05, 1.14, 41.82], [-2.29, -0.4, 39.7], [-4.58, 0.37, 39.7], [-3.81, -1.17, 37.56], [-3.05, 1.14, 36.62], [-3.81, -1.17, 34.61], [-3.05, 1.14, 33.67], [-2.28, -0.4, 31.51], [-4.57, 0.37, 31.5], [-3.81, -1.17, 29.35], [-3.05, 1.14, 28.28], [-5.35, 1.91, 42.84], [-7.64, -5.02, 41.82], [-3.81, 2.68, 39.7], [-6.11, 3.45, 39.7], [-5.34, 1.91, 37.56], [-7.63, -5.02, 36.62], [-5.34, 1.91, 34.61], [-7.63, -5.02, 33.67], [-3.81, 2.68, 31.51], [-6.1, 3.45, 31.51], [-5.34, 1.91, 29.37], [-7.63, -5.0, 28.36]], "largest_force_eV_per_A": 0.056}, "notes_on_the_results": {"warnings": ["HfSiS has few states at its Fermi level, which its faces, strain or doping can therefore move, and it's calculated without spin–orbit coupling."]}, "run_times": ["structure search with the learned potential PET-MAD and D3 (192 atoms): 533 s on 16 vCPUs (AMD EPYC).", "r²SCAN+rVV10 potentials and edges of a bulk crystal in our DFT code (6 atoms): 6 s on 16 vCPUs (AMD EPYC).", "HSE06 band edges of a bulk crystal in our DFT code (6 atoms): 16 s on 16 vCPUs (Intel Xeon).", "r²SCAN+rVV10 relaxation of a slab in our DFT code, 3 runs (72 to 192 atoms): 169 to 2,724 s each on 16 vCPUs (Intel Xeon).", "r²SCAN+rVV10 single point of a slab in our DFT code (192 atoms): 1,033 s on 60 vCPUs (Intel Xeon).", "r²SCAN+rVV10 single point of a slab in our DFT code, 2 runs (72 to 120 atoms): 170 to 552 s each on 16 vCPUs (Intel Xeon)."]}